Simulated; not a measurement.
{"material": "F-43m AlP(110) on P-3m1 MgBr₂(0001)", "family": "junctions of semiconductors and insulators", "design": {"substrate": "MgBr2", "film": "AlP", "fit": 1}, "method": "One abrupt interface between two stoichiometric slabs in vacuum, at 0 K, with the film strained to the substrate. Each crystal was relaxed beforehand in r²SCAN+rVV10 in VASP. The learned potential PET-MAD ranked its faces and endings, and with D3 chose the arrangement, and but for a ferromagnet set the film's thinning and inner displacements and each slab's far face, which DFT holds as they are. r²SCAN+rVV10 in our DFT code (PAW, 480 eV, dipole correction) relaxed up to 6 Å on each side of the interface, and the same atoms of each slab alone, for up to three pairs of endings. The values are those of the pair with the highest work of separation less what its two cuts cost in the potential. Band edges are those of the unstrained bulk crystals in HSE06, plus any spin–orbit shift from r²SCAN in VASP, lined up by the atoms' potentials in each slab's middle, and followed to the interface along any field there.", "check_against_measurements": {"summary": "The valence offsets were compared with published measurements on 103 pairs, whatever face was measured, and the conduction offsets on 40, many of them derived from measured gaps. They were 0.91 and 0.93 eV off (root mean square). Half of the valence offsets were within 0.38 eV, but 19 missed by over 1 eV, and the worst by 3.9 eV. Sorted afterwards, those with a face that is said to be made neutral by a partly filled plane, or with a warning of a field, did no better than predicting no change, and those with a gap of over 6 eV were about 1.2 eV off. The work and the dipole are unchecked. About a fifth of the library was added after this comparison: most of its magnets, ordered alloys and semimetals, every crystal of over 24 atoms, and those with Pr, Nd or a noble gas.", "properties": {"valence offset": {"bar": "missed, with a mean error in a change of 0.92 eV, against a bar of 0.35 and 1.76 for predicting no change", "least_change_taken_as_resolved": "0.95 eV"}, "conduction offset": {"bar": "missed, with a mean error in a change of 0.70 eV, against a bar of 0.35 and 1.42 for predicting no change", "least_change_taken_as_resolved": "0.95 eV"}}}, "known_limit": "Our DFT code often warns that a k-mesh, which is shifted off Γ, lacks the crystal's symmetry. For 107 bulk crystals with that warning, the HSE06 gaps were within 0.1 eV of VASP's. Its effect on the slabs is untested.", "warnings": ["Nothing tests whether the two crystals would react, or whether this interface could be grown. Other faces, endings or oxygen contents can give very different values."], "substrate": {"formula": "MgBr2", "space_group": "P-3m1", "lattice_lengths_A": [3.824, 3.824, 6.25], "face": "(0001)", "cells_in_the_ending": 1, "outer_planes_before_relaxing": "Br, Mg at 1.5 Å, Br at 3.0 Å", "hse06_gap_eV": 5.46, "spin_orbit_coupling_included": true, "bare_ionisation_energy_eV": 7.85, "bare_electron_affinity_eV": 2.39}, "film": {"formula": "AlP", "space_group": "F-43m", "lattice_lengths_A": [5.464, 5.464, 5.464], "face": "(110)", "cells_in_the_ending": 1, "outer_planes_before_relaxing": "AlP, AlP at 1.9 Å", "hse06_gap_eV": 2.27, "spin_orbit_coupling_included": false, "bare_ionisation_energy_eV": 6.28, "bare_electron_affinity_eV": 4.01}, "fit": "6 cells of AlP(110) on 10 of MgBr₂(0001), with [1-1-2] along [1-100], in 126.6 Å² and 210 atoms; the film is strained by +1.0% and −1.0% in the plane and +0.2% along its normal", "values": {"valence_offset_eV": 1.7, "conduction_offset_eV": -1.49, "work_of_separation_J_per_m2": 0.16, "shortest_distance_across_A": 3.61, "interface_dipole_eV": 0.13, "alignment": "straddling (type I), with the lower conduction edge in AlP and the higher valence edge in AlP"}, "standard_errors": {}, "definitions": {"valence_offset_eV": "The film's valence edge less the substrate's.", "conduction_offset_eV": "The film's conduction edge less the substrate's.", "work_of_separation_J_per_m2": "The energy to part the interface into two relaxed slabs, with the film still strained.", "shortest_distance_across_A": "The shortest distance between an atom of the substrate and one of the film.", "interface_dipole_eV": "How far joining raises the film's levels against the substrate's, from where a common vacuum level puts them."}, "search": ["the learned potential PET-MAD, with D3's dispersion, relaxed 32 placings, and has a work of separation of 0.15 J/m² for this one", "MgBr₂ ends, before relaxing and in one cell of its face, in Br, Mg at 1.5 Å, Br at 3.0 Å", "AlP ends, before relaxing and in one cell of its face, in AlP, AlP at 1.9 Å"], "other_endings": [], "bonding": "shortest distance across 3.61 Å (P–Br, the film's atom first); contacts within 1.17 times their covalent radii and 0.7 Å of both atoms' shortest: none", "structure": {"cell_A": [[0.0, 6.623, 0.0], [-19.118, 0.0, 0.0], [0.0, 0.0, 50.4]], "symbols": "Br Mg Br Br Mg Br Br Mg Br Br Mg Br Br Mg Br Br Mg Br Br Mg Br Br Mg Br Br Mg Br Br Mg Br Br Mg Br Br Mg Br Br Mg Br Br Mg Br Br Mg Br Br Mg Br Br Mg Br Br Mg Br Br Mg Br Br Mg Br Br Mg Br Br Mg Br Br Mg Br Br Mg Br Br Mg Br Br Mg Br Br Mg Br Br Mg Br Br Mg Br Br Mg Br Al P Al P Al P Al P Al P Al P Al P Al P Al P Al P Al P Al P Al P Al P Al P Al P Al P Al P Al P Al P Al P Al P Al P Al P Al P Al P Al P Al P Al P Al P Al P Al P Al P Al P Al P Al P Al P Al P Al P Al P Al P Al P Al P Al P Al P Al P Al P Al P Al P Al P Al P Al P Al P Al P Al P Al P Al P Al P Al P Al P", "substrate_atoms": 90, "positions_from_the_learned_potential_A": [[-13.38, 1.1, 6.87], [-15.29, 0.0, 8.38], [-15.29, 2.21, 9.87], [-13.38, 1.1, 13.13], [-15.29, 0.0, 14.63], [-15.29, 2.21, 16.12], [-13.35, 1.14, 19.41], [-15.31, 0.02, 20.84], [-15.33, 2.25, 22.35], [-15.29, 4.42, 6.87], [-17.21, 3.31, 8.38], [-17.2, 5.52, 9.87], [-15.29, 4.42, 13.13], [-17.21, 3.31, 14.63], [-17.21, 5.52, 16.12], [-15.27, 4.44, 19.35], [-17.22, 3.34, 20.8], [-17.23, 5.53, 22.33], [-9.56, 1.1, 6.87], [-11.47, 0.0, 8.38], [-11.47, 2.21, 9.87], [-9.56, 1.1, 13.13], [-11.47, 6.62, 14.63], [-11.47, 2.21, 16.12], [-9.56, 1.11, 19.5], [-11.49, 0.03, 20.97], [-11.51, 2.24, 22.49], [-11.47, 4.42, 6.87], [-13.38, 3.31, 8.38], [-13.38, 5.52, 9.87], [-11.47, 4.42, 13.13], [-13.38, 3.31, 14.63], [-13.38, 5.52, 16.12], [-11.44, 4.44, 19.48], [-13.39, 3.34, 20.9], [-13.45, 5.56, 22.39], [-5.73, 1.1, 6.87], [-7.65, 0.0, 8.38], [-7.64, 2.21, 9.87], [-5.74, 1.1, 13.13], [-7.65, 0.0, 14.63], [-7.65, 2.21, 16.12], [-5.76, 1.1, 19.42], [-7.63, 6.62, 20.97], [-7.61, 2.21, 22.45], [-7.65, 4.42, 6.87], [-9.56, 3.31, 8.38], [-9.56, 5.52, 9.87], [-7.65, 4.42, 13.13], [-9.56, 3.31, 14.63], [-9.56, 5.52, 16.12], [-7.68, 4.42, 19.47], [-9.56, 3.32, 21.01], [-9.56, 5.54, 22.52], [-1.91, 1.1, 6.87], [-3.82, 0.0, 8.38], [-3.82, 2.21, 9.87], [-1.91, 1.1, 13.13], [-3.82, 0.0, 14.63], [-3.82, 2.21, 16.12], [-1.95, 1.1, 19.31], [-3.82, 6.62, 20.85], [-3.78, 2.2, 22.39], [-3.82, 4.42, 6.87], [-5.74, 3.31, 8.38], [-5.73, 5.52, 9.87], [-3.82, 4.42, 13.13], [-5.74, 3.31, 14.63], [-5.74, 5.52, 16.12], [-3.86, 4.41, 19.37], [-5.73, 3.31, 20.91], [-5.69, 5.5, 22.43], [-17.2, 1.1, 6.87], [-19.12, 0.0, 8.38], [-19.12, 2.21, 9.87], [-17.21, 1.1, 13.13], [0.0, 0.0, 14.63], [-0.0, 2.21, 16.12], [-17.18, 1.12, 19.31], [-19.11, 0.01, 20.76], [-0.0, 2.2, 22.26], [-19.12, 4.42, 6.87], [-1.91, 3.31, 8.38], [-1.91, 5.52, 9.87], [-0.0, 4.42, 13.13], [-1.91, 3.31, 14.63], [-1.91, 5.52, 16.12], [-19.11, 4.42, 19.29], [-1.91, 3.31, 20.79], [-1.87, 5.52, 22.28], [-0.44, 1.68, 42.92], [-18.6, 6.3, 43.53], [-0.2, 5.32, 41.5], [-18.51, 3.1, 41.41], [-0.21, 1.99, 39.47], [-18.52, 6.4, 39.51], [-0.2, 5.32, 37.56], [-18.51, 3.1, 37.56], [-0.2, 2.01, 35.62], [-18.51, 6.41, 35.62], [-0.2, 5.32, 33.69], [-18.51, 3.1, 33.69], [-0.2, 2.01, 31.75], [-18.51, 6.41, 31.75], [-0.21, 5.31, 29.84], [-18.52, 3.09, 29.8], [-0.19, 2.01, 27.81], [-18.51, 6.42, 27.9], [-0.45, 4.99, 26.39], [-18.59, 2.99, 25.79], [-3.63, 3.89, 42.92], [-2.67, 1.88, 43.53], [-3.38, 0.9, 41.5], [-2.58, 5.31, 41.41], [-3.4, 4.2, 39.47], [-2.59, 1.98, 39.51], [-3.39, 0.9, 37.56], [-2.58, 5.31, 37.56], [-3.39, 4.22, 35.62], [-2.58, 2.0, 35.62], [-3.39, 0.9, 33.69], [-2.58, 5.31, 33.69], [-3.39, 4.22, 31.75], [-2.58, 2.0, 31.75], [-3.4, 0.89, 29.84], [-2.59, 5.29, 29.81], [-3.39, 4.22, 27.81], [-2.58, 2.0, 27.89], [-3.63, 0.58, 26.38], [-2.68, 5.19, 25.79], [-10.0, 1.68, 42.92], [-9.04, 6.3, 43.53], [-9.76, 5.32, 41.5], [-8.95, 3.1, 41.41], [-9.77, 1.99, 39.47], [-8.97, 6.4, 39.51], [-9.76, 5.32, 37.56], [-8.95, 3.1, 37.56], [-9.76, 2.01, 35.62], [-8.95, 6.41, 35.62], [-9.76, 5.32, 33.69], [-8.95, 3.1, 33.69], [-9.76, 2.01, 31.75], [-8.95, 6.41, 31.75], [-9.77, 5.31, 29.83], [-8.97, 3.09, 29.8], [-9.76, 2.01, 27.8], [-8.95, 6.42, 27.89], [-9.99, 5.0, 26.37], [-9.04, 2.99, 25.78], [-6.82, 6.09, 42.92], [-5.85, 4.09, 43.53], [-6.57, 3.11, 41.5], [-5.76, 0.89, 41.41], [-6.58, 6.41, 39.47], [-5.78, 4.19, 39.51], [-6.57, 3.11, 37.56], [-5.76, 0.89, 37.56], [-6.57, 6.42, 35.62], [-5.76, 4.21, 35.62], [-6.57, 3.11, 33.69], [-5.76, 0.89, 33.69], [-6.57, 6.42, 31.75], [-5.76, 4.21, 31.75], [-6.59, 3.1, 29.84], [-5.78, 0.88, 29.8], [-6.57, 6.43, 27.8], [-5.77, 4.21, 27.9], [-6.82, 2.79, 26.38], [-5.85, 0.79, 25.77], [-13.19, 3.89, 42.92], [-12.22, 1.88, 43.53], [-12.94, 0.9, 41.5], [-12.14, 5.31, 41.41], [-12.96, 4.2, 39.47], [-12.15, 1.98, 39.51], [-12.95, 0.9, 37.56], [-12.14, 5.31, 37.56], [-12.95, 4.22, 35.62], [-12.14, 2.0, 35.62], [-12.95, 0.9, 33.69], [-12.14, 5.31, 33.69], [-12.95, 4.22, 31.75], [-12.14, 2.0, 31.75], [-12.96, 0.89, 29.84], [-12.15, 5.29, 29.8], [-12.93, 4.21, 27.81], [-12.14, 1.99, 27.89], [-13.18, 0.57, 26.37], [-12.22, 5.18, 25.79], [-16.38, 6.09, 42.92], [-15.41, 4.09, 43.53], [-16.13, 3.11, 41.5], [-15.32, 0.89, 41.41], [-16.14, 6.41, 39.47], [-15.34, 4.19, 39.51], [-16.13, 3.11, 37.56], [-15.32, 0.89, 37.56], [-16.13, 6.42, 35.62], [-15.32, 4.21, 35.62], [-16.13, 3.11, 33.69], [-15.32, 0.89, 33.69], [-16.13, 6.42, 31.75], [-15.32, 4.21, 31.75], [-16.14, 3.1, 29.84], [-15.34, 0.87, 29.8], [-16.12, 6.42, 27.8], [-15.32, 4.2, 27.89], [-16.37, 2.78, 26.38], [-15.41, 0.76, 25.77]], "relaxed_positions_A": [[-13.38, 1.1, 6.87], [-15.29, 0.0, 8.38], [-15.29, 2.21, 9.87], [-13.38, 1.1, 13.13], [-15.29, 0.0, 14.63], [-15.29, 2.21, 16.12], [-13.35, 1.14, 19.41], [-15.31, 0.02, 20.85], [-15.33, 2.25, 22.35], [-15.29, 4.42, 6.87], [-17.21, 3.31, 8.38], [-17.2, 5.52, 9.87], [-15.29, 4.42, 13.13], [-17.21, 3.31, 14.63], [-17.21, 5.52, 16.12], [-15.27, 4.44, 19.35], [-17.21, 3.34, 20.81], [-17.23, 5.53, 22.33], [-9.56, 1.1, 6.87], [-11.47, 0.0, 8.38], [-11.47, 2.21, 9.87], [-9.56, 1.1, 13.13], [-11.47, 6.62, 14.63], [-11.47, 2.21, 16.12], [-9.56, 1.12, 19.49], [-11.48, 0.03, 20.97], [-11.51, 2.23, 22.49], [-11.47, 4.42, 6.87], [-13.38, 3.31, 8.38], [-13.38, 5.52, 9.87], [-11.47, 4.42, 13.13], [-13.38, 3.31, 14.63], [-13.38, 5.52, 16.12], [-11.44, 4.44, 19.47], [-13.39, 3.34, 20.9], [-13.44, 5.56, 22.39], [-5.73, 1.1, 6.87], [-7.65, 0.0, 8.38], [-7.64, 2.21, 9.87], [-5.74, 1.1, 13.13], [-7.65, 0.0, 14.63], [-7.65, 2.21, 16.12], [-5.76, 1.1, 19.42], [-7.63, 6.62, 20.97], [-7.61, 2.21, 22.44], [-7.65, 4.42, 6.87], [-9.56, 3.31, 8.38], [-9.56, 5.52, 9.87], [-7.65, 4.42, 13.13], [-9.56, 3.31, 14.63], [-9.56, 5.52, 16.12], [-7.68, 4.42, 19.46], [-9.56, 3.32, 21.01], [-9.56, 5.54, 22.51], [-1.91, 1.1, 6.87], [-3.82, 0.0, 8.38], [-3.82, 2.21, 9.87], [-1.91, 1.1, 13.13], [-3.82, 0.0, 14.63], [-3.82, 2.21, 16.12], [-1.95, 1.1, 19.31], [-3.82, 6.62, 20.87], [-3.78, 2.2, 22.39], [-3.82, 4.42, 6.87], [-5.74, 3.31, 8.38], [-5.73, 5.52, 9.87], [-3.82, 4.42, 13.13], [-5.74, 3.31, 14.63], [-5.74, 5.52, 16.12], [-3.85, 4.41, 19.36], [-5.73, 3.31, 20.91], [-5.7, 5.5, 22.42], [-17.2, 1.1, 6.87], [-19.12, 0.0, 8.38], [-19.12, 2.21, 9.87], [-17.21, 1.1, 13.13], [0.0, 0.0, 14.63], [0.0, 2.21, 16.12], [-17.18, 1.12, 19.31], [-19.11, 0.01, 20.77], [-0.0, 2.2, 22.27], [-19.12, 4.42, 6.87], [-1.91, 3.31, 8.38], [-1.91, 5.52, 9.87], [0.0, 4.42, 13.13], [-1.91, 3.31, 14.63], [-1.91, 5.52, 16.12], [-19.11, 4.42, 19.29], [-1.91, 3.31, 20.8], [-1.87, 5.52, 22.29], [-0.45, 1.67, 42.94], [-18.6, 6.29, 43.54], [-0.2, 5.31, 41.52], [-18.51, 3.1, 41.42], [-0.22, 1.99, 39.48], [-18.53, 6.39, 39.52], [-0.21, 5.31, 37.57], [-18.51, 3.1, 37.57], [-0.21, 2.0, 35.64], [-18.51, 6.41, 35.64], [-0.21, 5.31, 33.7], [-18.51, 3.1, 33.7], [-0.21, 2.0, 31.77], [-18.51, 6.41, 31.76], [-0.21, 5.31, 29.84], [-18.53, 3.08, 29.81], [-0.19, 2.01, 27.81], [-18.51, 6.42, 27.9], [-0.44, 5.0, 26.38], [-18.59, 2.99, 25.79], [-3.63, 3.88, 42.94], [-2.67, 1.88, 43.54], [-3.39, 0.9, 41.52], [-2.58, 5.3, 41.42], [-3.4, 4.2, 39.48], [-2.6, 1.97, 39.52], [-3.39, 0.9, 37.57], [-2.58, 5.3, 37.57], [-3.39, 4.21, 35.64], [-2.58, 1.99, 35.64], [-3.39, 0.9, 33.7], [-2.58, 5.3, 33.7], [-3.39, 4.21, 31.77], [-2.58, 1.99, 31.76], [-3.4, 0.89, 29.84], [-2.6, 5.29, 29.81], [-3.39, 4.22, 27.82], [-2.58, 2.0, 27.9], [-3.62, 0.59, 26.37], [-2.68, 5.19, 25.79], [-10.01, 1.67, 42.94], [-9.04, 6.29, 43.54], [-9.76, 5.31, 41.52], [-8.96, 3.1, 41.42], [-9.77, 1.99, 39.48], [-8.97, 6.39, 39.52], [-9.76, 5.31, 37.57], [-8.96, 3.1, 37.57], [-9.76, 2.0, 35.64], [-8.96, 6.41, 35.64], [-9.76, 5.31, 33.7], [-8.96, 3.1, 33.7], [-9.76, 2.0, 31.77], [-8.96, 6.41, 31.76], [-9.77, 5.31, 29.84], [-8.97, 3.08, 29.81], [-9.76, 2.01, 27.81], [-8.95, 6.42, 27.9], [-9.98, 5.0, 26.37], [-9.04, 2.98, 25.78], [-6.82, 6.09, 42.94], [-5.86, 4.08, 43.54], [-6.57, 3.1, 41.52], [-5.77, 0.89, 41.42], [-6.59, 6.4, 39.48], [-5.78, 4.18, 39.52], [-6.58, 3.1, 37.57], [-5.77, 0.89, 37.57], [-6.58, 6.42, 35.64], [-5.77, 4.2, 35.64], [-6.58, 3.1, 33.7], [-5.77, 0.89, 33.7], [-6.58, 6.42, 31.77], [-5.77, 4.2, 31.76], [-6.59, 3.1, 29.84], [-5.78, 0.87, 29.81], [-6.57, 6.43, 27.81], [-5.77, 4.21, 27.9], [-6.81, 2.8, 26.37], [-5.85, 0.78, 25.78], [-13.19, 3.88, 42.94], [-12.23, 1.88, 43.54], [-12.95, 0.9, 41.52], [-12.14, 5.3, 41.42], [-12.96, 4.2, 39.48], [-12.16, 1.97, 39.52], [-12.95, 0.9, 37.57], [-12.14, 5.3, 37.57], [-12.95, 4.21, 35.64], [-12.14, 1.99, 35.64], [-12.95, 0.9, 33.7], [-12.14, 5.3, 33.7], [-12.95, 4.21, 31.77], [-12.14, 1.99, 31.76], [-12.96, 0.89, 29.85], [-12.15, 5.29, 29.81], [-12.93, 4.21, 27.82], [-12.14, 1.99, 27.9], [-13.18, 0.58, 26.37], [-12.21, 5.18, 25.79], [-16.38, 6.09, 42.94], [-15.42, 4.08, 43.54], [-16.13, 3.1, 41.52], [-15.33, 0.89, 41.42], [-16.15, 6.4, 39.48], [-15.34, 4.18, 39.52], [-16.14, 3.1, 37.57], [-15.33, 0.89, 37.57], [-16.14, 6.42, 35.64], [-15.33, 4.2, 35.64], [-16.14, 3.1, 33.7], [-15.33, 0.89, 33.7], [-16.14, 6.42, 31.77], [-15.33, 4.2, 31.76], [-16.14, 3.1, 29.84], [-15.34, 0.87, 29.81], [-16.12, 6.42, 27.81], [-15.32, 4.2, 27.9], [-16.36, 2.78, 26.37], [-15.41, 0.76, 25.78]], "largest_force_eV_per_A": 0.014}, "run_times": ["structure search with the learned potential PET-MAD and D3 (210 atoms): 297 s on 16 vCPUs (AMD EPYC).", "r²SCAN+rVV10 potentials and edges of a bulk crystal in our DFT code, 2 runs (2 to 3 atoms): 4 to 12 s each on 16 vCPUs (AMD EPYC).", "HSE06 band edges of a bulk crystal in our DFT code, 2 runs (2 to 3 atoms): 4 to 5 s each on 16 vCPUs (AMD EPYC).", "r²SCAN+rVV10 relaxation of a slab in our DFT code, 3 runs (90 to 210 atoms): 54 to 402 s each on 16 vCPUs (AMD EPYC).", "r²SCAN+rVV10 single point of a slab in our DFT code, 3 runs (90 to 210 atoms): 63 to 264 s each on 16 vCPUs (Intel Xeon)."]}